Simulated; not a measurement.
{"material": "Fm-3m PtIn₂(110) on P4₂/mnm TiO₂(110)", "family": "metals on semiconductors and insulators", "design": {"substrate": "TiO2", "film": "PtIn2", "fit": 1}, "method": "One abrupt interface between two stoichiometric slabs in vacuum, at 0 K, with the film strained to the substrate. Indices are on the axes of each space group's standard setting. Each crystal was relaxed beforehand in r²SCAN+rVV10 in VASP. The learned potential PET-MAD ranked its faces and endings, and with D3 chose the arrangement, and but for magnetic metals and some other magnets set the film's thinning and inner displacements and each slab's far face, which DFT holds as they are. r²SCAN+rVV10 in our DFT code (PAW, 480 eV, dipole correction) relaxed up to 6 Å on each side of the interface, and the same atoms of each slab alone, for up to three pairs of endings. The values are those of the pair with the highest work of separation less the cost of its two cuts, which is the potential's less what the bare slabs gain in DFT. Band edges are those of the unstrained bulk crystals in HSE06, plus any spin–orbit shift from r²SCAN in VASP, lined up by the atoms' potentials in each slab's middle, and followed to the interface along any field there.", "check_against_measurements": {"summary": "The barriers were compared with published measurements on 249 pairs, whatever face was measured and with a pair's two barriers related by its measured gap, and were 0.45 eV off for electrons and 0.53 for holes (root mean square), with the largest misses on wide gaps. Their differences between two substrates under one metal beat predicting none, though for electrons only narrowly without the gaps of over 5 eV, but those between two metals on one substrate didn't: they were 0.44 eV off against 0.38, though 70% of those measured at 0.2 eV or more had the right sign. The works were compared with those of 62 pairs, mostly from liquid drops on ceramics or glass and then raised by 28% (the median by which the solid metals' calculated surface energies exceed their liquids' measured surface tensions), and were 0.76 J/m² too high on average, most of all on nitrides, SiC and diamond, and their differences were worse than predicting none (1.04 against 0.54 J/m²). The dipole is unchecked. Where two metals' barriers were calculated to differ by 0.65 eV or more, the measured difference was typically a third of that, so a ranking of metals is the calculation's, and may not hold in real contacts. The 25 electron barriers that were calculated at 0.6 eV or less, with 1.5 eV or more for holes, were 0.5 eV too low on average. About a fifth of the library was added after this comparison: most of its magnets, ordered alloys and semimetals, every crystal of over 24 atoms, and those with Pr, Nd or a noble gas. Eleven electron barriers with those metals, seven of them Cr's, were then 0.77 eV off, or 0.43 without Cr on BN, which was 2.2 eV too low. Three more were stopped unfinished.", "properties": {"electron barrier": {"bar": "missed, with an error in a change of substrate of 0.63 eV, against a bar of 0.40 and 1.31 for predicting no change", "least_change_taken_as_resolved": "0.65 eV"}, "hole barrier": {"bar": "missed, with an error in a change of substrate of 0.80 eV, against a bar of 0.40 and 1.71 for predicting no change", "least_change_taken_as_resolved": "0.8 eV"}}, "failed": {"a barrier's change between two metals on one substrate": "an error of 0.44 eV, against a bar of 0.40 and 0.38 for predicting no change", "work of separation": "an error in a change of 1.04 J/m², against a bar of 0.45 and 0.54 for predicting no change"}}, "known_limit": "Against measurements of liquid metals on crystals with a gap, this method's works of separation did worse than predicting no change. They are those of ideal, clean faces, and can be many times the measured ones, above all on diamond, SiC and nitrides.", "warnings": ["Nothing tests how far the two crystals would react in time, or whether this interface could be grown. Other faces, endings or oxygen contents can give very different values."], "caution": "Some of these results are doubtful; see the notes after them.", "substrate": {"formula": "TiO2", "space_group": "P4_2/mnm", "lattice_lengths_A": [4.587, 4.587, 2.957], "face": "(110)", "cells_in_the_ending": 1, "outer_planes_before_relaxing": "O, Ti₂O₂ at 1.3 Å, O at 2.5 Å", "on_the_relaxed_bare_face": "each element's outermost atom lies at a depth of 0.0 Å for O and 1.1 Å for Ti", "hse06_gap_eV": 3.37, "r2scan_rvv10_gap_without_spin_orbit_coupling_eV": 2.21, "spin_orbit_coupling_included": false, "bare_ionisation_energy_eV": 8.06, "bare_electron_affinity_eV": 4.69}, "film": {"formula": "PtIn2", "space_group": "Fm-3m", "lattice_lengths_A": [6.387, 6.387, 6.387], "face": "(110)", "cells_in_the_ending": 1, "outer_planes_before_relaxing": "PtIn₂, PtIn₂ at 2.3 Å", "on_the_relaxed_bare_face": "each element's outermost atom lies at a depth of 0.0 Å for In and 0.2 Å for Pt", "note": "The lattice lengths are the unstrained crystal's, and the bare levels the strained film's.", "bare_work_function_eV": 4.48}, "fit": "2 cells of PtIn₂(110) on 3 of TiO₂(110), with [001] along [1-10], in 57.6 Å² and 144 atoms; the film is strained by +1.6% and −1.8% in the plane and +0.3% along its normal", "values": {"electron_barrier_eV": 0.46, "hole_barrier_eV": 2.91, "work_of_separation_J_per_m2": 0.92, "shortest_distance_across_A": 2.33, "interface_dipole_eV": -0.67}, "standard_errors": {"electron_barrier_eV": 0.2, "hole_barrier_eV": 0.2, "interface_dipole_eV": 0.2}, "definitions": {"electron_barrier_eV": "The substrate's conduction edge less the Fermi level.", "hole_barrier_eV": "The Fermi level less the substrate's valence edge.", "work_of_separation_J_per_m2": "The energy to part the interface into two relaxed slabs, with the film still strained.", "shortest_distance_across_A": "The shortest distance between an atom of the substrate and one of the film.", "interface_dipole_eV": "How far joining raises the film's levels against the substrate's, from where a common vacuum level puts them.", "standard_errors": "Rough allowances for tied endings, a field in a slab, charge in r²SCAN's bands or a semimetal's gap on the k-mesh. They aren't statistical, and leave out the method's own error."}, "search": ["the learned potential PET-MAD, with D3's dispersion, relaxed 32 placings, and has a work of separation of 1.25 J/m² for this one", "TiO₂ ends, before relaxing and in one cell of its face, in O, Ti₂O₂ at 1.3 Å, O at 2.5 Å", "PtIn₂ ends, before relaxing and in one cell of its face, in PtIn₂, PtIn₂ at 2.3 Å"], "other_endings": [], "bonding": "shortest distance across 2.33 Å (In–O, the film's atom first); contacts within 1.17 times their covalent radii and 0.7 Å of both atoms' shortest: In–O 6.9 per nm² at 2.33–2.34 Å, Pt–Ti 1.7 per nm² at 2.53 Å", "structure": {"cell_A": [[0.0, 6.488, 0.0], [-8.872, 0.0, 0.0], [0.0, 0.0, 44.8]], "symbols": "O Ti Ti O O O O Ti Ti O O O O Ti Ti O O O O Ti Ti O O O O Ti Ti O O O O Ti Ti O O O O Ti Ti O O O O Ti Ti O O O O Ti Ti O O O O Ti Ti O O O O Ti Ti O O O O Ti Ti O O O O Ti Ti O O O O Ti Ti O O O O Ti Ti O O O O Ti Ti O O O O Ti Ti O O O O Ti Ti O O O Pt In In Pt In In Pt In In Pt In In Pt In In Pt In In Pt In In Pt In In Pt In In Pt In In Pt In In Pt In In", "substrate_atoms": 108, "positions_from_the_learned_potential_A": [[-5.9, 6.48, 6.6], [-5.91, 3.24, 8.05], [-4.42, 0.0, 7.66], [-4.43, 2.03, 7.72], [-4.43, 4.46, 7.73], [-5.91, 0.0, 9.13], [-5.91, 3.24, 9.85], [-5.9, 6.49, 10.99], [-4.44, 3.24, 11.21], [-4.44, 5.19, 11.09], [-4.44, 1.3, 11.09], [-5.91, 3.24, 12.38], [-5.91, 0.0, 13.09], [-5.91, 3.24, 14.36], [-4.44, 0.0, 14.36], [-4.44, 1.97, 14.36], [-4.44, 4.51, 14.36], [-5.91, 0.0, 15.63], [-5.91, 3.24, 16.33], [-5.91, 0.0, 17.6], [-4.44, 3.24, 17.6], [-4.44, 5.22, 17.6], [-4.44, 1.27, 17.6], [-5.91, 3.24, 18.87], [-5.91, 0.0, 19.57], [-5.91, 3.25, 20.8], [-4.51, 0.01, 20.87], [-4.43, 1.97, 20.87], [-4.43, 4.52, 20.87], [-5.92, 0.0, 22.12], [-5.92, 3.25, 22.8], [-5.92, 0.01, 24.42], [-4.49, 3.25, 24.09], [-4.39, 5.24, 24.23], [-4.39, 1.25, 24.22], [-5.92, 3.24, 25.3], [-2.95, 6.48, 6.6], [-2.95, 3.24, 8.05], [-1.46, 0.0, 7.66], [-1.47, 2.03, 7.72], [-1.47, 4.46, 7.73], [-2.96, 0.0, 9.13], [-2.96, 3.24, 9.85], [-2.95, 6.49, 10.99], [-1.48, 3.24, 11.21], [-1.48, 5.19, 11.09], [-1.48, 1.3, 11.09], [-2.96, 3.24, 12.38], [-2.96, 0.0, 13.09], [-2.96, 3.24, 14.36], [-1.48, 0.0, 14.36], [-1.48, 1.97, 14.36], [-1.48, 4.51, 14.36], [-2.96, 0.0, 15.63], [-2.96, 3.24, 16.33], [-2.96, 0.0, 17.6], [-1.48, 3.24, 17.6], [-1.48, 5.22, 17.6], [-1.48, 1.27, 17.6], [-2.96, 3.24, 18.87], [-2.96, 0.0, 19.57], [-2.95, 3.25, 20.82], [-1.48, 0.01, 20.65], [-1.48, 1.97, 20.85], [-1.48, 4.52, 20.85], [-2.94, 6.48, 22.1], [-2.91, 3.25, 22.87], [-2.95, 0.0, 23.88], [-1.48, 3.25, 24.12], [-1.48, 5.24, 24.23], [-1.48, 1.25, 24.22], [-3.05, 3.24, 25.46], [-8.86, 6.48, 6.6], [-8.87, 3.24, 8.05], [-7.38, 0.0, 7.66], [-7.39, 2.03, 7.72], [-7.39, 4.46, 7.73], [-8.87, 0.0, 9.13], [-8.87, 3.24, 9.85], [-8.86, 6.49, 10.99], [-7.39, 3.24, 11.21], [-7.39, 5.19, 11.09], [-7.39, 1.3, 11.09], [0.0, 3.24, 12.38], [0.0, 0.0, 13.09], [0.0, 3.24, 14.36], [-7.39, 0.0, 14.36], [-7.39, 1.97, 14.36], [-7.39, 4.51, 14.36], [0.0, 0.0, 15.63], [0.0, 3.24, 16.33], [0.0, 0.0, 17.6], [-7.39, 3.24, 17.6], [-7.39, 5.22, 17.6], [-7.39, 1.27, 17.6], [0.0, 3.24, 18.87], [0.0, 0.0, 19.57], [-0.01, 3.25, 20.82], [-7.32, 0.01, 20.86], [-7.4, 1.97, 20.87], [-7.4, 4.52, 20.87], [-0.02, 6.49, 22.1], [-0.05, 3.25, 22.86], [-0.01, 0.0, 23.88], [-7.34, 3.25, 24.09], [-7.44, 5.24, 24.22], [-7.44, 1.25, 24.22], [-8.78, 3.24, 25.46], [-3.7, 3.25, 38.08], [-1.48, 4.82, 38.2], [-1.48, 1.67, 38.2], [-1.48, 0.0, 35.96], [-3.7, 1.63, 35.91], [-3.69, 4.87, 35.91], [-3.69, 3.25, 33.68], [-1.48, 4.89, 33.68], [-1.48, 1.61, 33.68], [-1.48, 0.0, 31.43], [-3.69, 1.65, 31.42], [-3.69, 4.85, 31.42], [-3.7, 3.25, 29.12], [-1.48, 4.86, 29.21], [-1.48, 1.63, 29.2], [-1.48, 0.0, 27.02], [-3.67, 1.6, 26.92], [-3.67, 4.89, 26.91], [-8.13, 3.25, 38.08], [-5.91, 4.82, 38.2], [-5.91, 1.67, 38.2], [-5.91, 0.0, 35.96], [-8.13, 1.63, 35.91], [-8.13, 4.87, 35.91], [-8.13, 3.25, 33.68], [-5.91, 4.89, 33.68], [-5.91, 1.61, 33.68], [-5.91, 0.01, 31.45], [-8.13, 1.65, 31.42], [-8.13, 4.85, 31.42], [-8.12, 3.25, 29.12], [-5.91, 4.87, 29.21], [-5.91, 1.63, 29.21], [-5.91, 0.0, 26.99], [-8.16, 1.6, 26.92], [-8.16, 4.89, 26.91]], "relaxed_positions_A": [[-5.9, 6.48, 6.6], [-5.91, 3.24, 8.05], [-4.42, 0.0, 7.66], [-4.43, 2.03, 7.72], [-4.43, 4.46, 7.73], [-5.91, 0.0, 9.13], [-5.91, 3.24, 9.85], [-5.9, 6.49, 10.99], [-4.44, 3.24, 11.21], [-4.44, 5.19, 11.09], [-4.44, 1.3, 11.09], [-5.91, 3.24, 12.38], [-5.91, 0.0, 13.09], [-5.91, 3.24, 14.36], [-4.44, 0.0, 14.36], [-4.44, 1.97, 14.36], [-4.44, 4.51, 14.36], [-5.91, 0.0, 15.63], [-5.91, 3.24, 16.33], [-5.91, 0.0, 17.6], [-4.44, 3.24, 17.6], [-4.44, 5.22, 17.6], [-4.44, 1.27, 17.6], [-5.91, 3.24, 18.87], [-5.91, 0.0, 19.57], [-5.91, 3.25, 20.82], [-4.51, 0.0, 20.88], [-4.43, 1.97, 20.86], [-4.43, 4.52, 20.86], [-5.91, 0.0, 22.12], [-5.92, 3.25, 22.79], [-5.91, 0.0, 24.5], [-4.48, 3.25, 24.11], [-4.4, 5.25, 24.23], [-4.4, 1.25, 24.23], [-5.92, 3.25, 25.3], [-2.95, 6.48, 6.6], [-2.95, 3.24, 8.05], [-1.46, 0.0, 7.66], [-1.47, 2.03, 7.72], [-1.47, 4.46, 7.73], [-2.96, 0.0, 9.13], [-2.96, 3.24, 9.85], [-2.95, 6.49, 10.99], [-1.48, 3.24, 11.21], [-1.48, 5.19, 11.09], [-1.48, 1.3, 11.09], [-2.96, 3.24, 12.38], [-2.96, 0.0, 13.09], [-2.96, 3.24, 14.36], [-1.48, 0.0, 14.36], [-1.48, 1.97, 14.36], [-1.48, 4.51, 14.36], [-2.96, 0.0, 15.63], [-2.96, 3.24, 16.33], [-2.96, 0.0, 17.6], [-1.48, 3.24, 17.6], [-1.48, 5.22, 17.6], [-1.48, 1.27, 17.6], [-2.96, 3.24, 18.87], [-2.96, 0.0, 19.57], [-2.95, 3.24, 20.86], [-1.48, 0.0, 20.68], [-1.48, 1.96, 20.85], [-1.48, 4.52, 20.85], [-2.94, 6.49, 22.12], [-2.92, 3.25, 22.86], [-2.95, 0.0, 23.9], [-1.48, 3.25, 24.16], [-1.48, 5.23, 24.21], [-1.48, 1.26, 24.21], [-3.03, 3.25, 25.45], [-8.86, 6.48, 6.6], [-8.87, 3.24, 8.05], [-7.38, 0.0, 7.66], [-7.39, 2.03, 7.72], [-7.39, 4.46, 7.73], [-8.87, 0.0, 9.13], [-8.87, 3.24, 9.85], [-8.86, 6.49, 10.99], [-7.39, 3.24, 11.21], [-7.39, 5.19, 11.09], [-7.39, 1.3, 11.09], [0.0, 3.24, 12.38], [0.0, 0.0, 13.09], [0.0, 3.24, 14.36], [-7.39, 0.0, 14.36], [-7.39, 1.97, 14.36], [-7.39, 4.51, 14.36], [0.0, 0.0, 15.63], [0.0, 3.24, 16.33], [0.0, 0.0, 17.6], [-7.39, 3.24, 17.6], [-7.39, 5.22, 17.6], [-7.39, 1.27, 17.6], [0.0, 3.24, 18.87], [0.0, 0.0, 19.57], [-0.0, 3.25, 20.86], [-7.32, 0.0, 20.88], [-7.4, 1.97, 20.86], [-7.4, 4.52, 20.86], [-0.01, 6.49, 22.12], [-0.04, 3.25, 22.86], [-0.0, 0.0, 23.91], [-7.35, 3.25, 24.11], [-7.43, 5.25, 24.23], [-7.43, 1.25, 24.23], [-8.8, 3.25, 25.45], [-3.7, 3.24, 38.2], [-1.48, 4.82, 38.32], [-1.48, 1.67, 38.32], [-1.48, 0.0, 36.07], [-3.7, 1.63, 36.02], [-3.69, 4.86, 36.02], [-3.7, 3.25, 33.79], [-1.48, 4.89, 33.79], [-1.48, 1.61, 33.79], [-1.48, 0.0, 31.51], [-3.7, 1.67, 31.52], [-3.7, 4.83, 31.52], [-3.71, 3.25, 29.2], [-1.48, 4.88, 29.29], [-1.48, 1.62, 29.29], [-1.48, 0.0, 27.08], [-3.67, 1.62, 27.0], [-3.67, 4.88, 27.0], [-8.13, 3.24, 38.2], [-5.92, 4.82, 38.32], [-5.92, 1.67, 38.32], [-5.91, 0.0, 36.07], [-8.13, 1.63, 36.02], [-8.13, 4.86, 36.02], [-8.13, 3.25, 33.79], [-5.91, 4.89, 33.79], [-5.91, 1.61, 33.79], [-5.91, 0.0, 31.52], [-8.13, 1.67, 31.52], [-8.13, 4.83, 31.52], [-8.12, 3.25, 29.2], [-5.91, 4.88, 29.28], [-5.91, 1.61, 29.28], [-5.91, 0.0, 27.03], [-8.16, 1.62, 27.0], [-8.16, 4.88, 27.0]], "largest_force_eV_per_A": 0.077}, "notes_on_the_results": {"warnings": ["The Fermi level has reached r²SCAN's own conduction band, whose carriers hold it back, so the barriers are less sure. The edges are read just behind the relaxed atoms."]}, "run_times": ["structure search with the learned potential PET-MAD and D3 (144 atoms): 222 s on 16 vCPUs (AMD EPYC).", "r²SCAN+rVV10 potentials and edges of a bulk crystal in our DFT code (6 atoms): 4 s on 16 vCPUs (AMD EPYC).", "HSE06 band edges of a bulk crystal in our DFT code (6 atoms): 6 s on 16 vCPUs (AMD EPYC).", "r²SCAN+rVV10 relaxation of a slab in our DFT code, 3 runs (36 to 144 atoms): 65 to 407 s each on 16 vCPUs (AMD EPYC).", "r²SCAN+rVV10 single point of a slab in our DFT code, 3 runs (36 to 144 atoms): 30 to 277 s each on 16 vCPUs (AMD EPYC)."]}